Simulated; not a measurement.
{"subject": "Diffusion of O as an interstitial along the coincidence interface of C54 TiSi2(001) with N-terminated TiN(111)", "series": ["Interstitials diffusing along the coincidence interface of C54 TiSi2(001) with N-terminated TiN(111), in which the moving element changes", "Diffusion of O as an interstitial along interfaces of TiSi2 (C54), in which the liner or cap changes"], "method": "Plane-wave PAW r²SCAN, at a cutoff of 540 eV, with no spin–orbit coupling, zero-point energy, tunnelling or entropy. The periodic cell has 253 sites and one defect, 12.6 Å from its images. Its size is fixed, as are the atoms at its second interface, 11.9 Å away through the TiSi2 and 9.1 Å on the other side. The perfect crystal's cell has 96 sites, and meshes that are about as dense. A learned potential proposed the defect's forms and the hops between them, some of several atoms at once, from 4.5 Å into the TiSi2, where heights are negative, to 1.0 Å beyond the interface. The guest wasn't tried on the sites of the TiN or inside that, where it may lie lower. An optimiser of ours then relaxed on r²SCAN's forces the forms that might be lowest, and the forms and saddles of the lowest routes, aiming at 0.03 eV/Å, on 4 k-points and with a Gaussian smearing of 0.25 eV. Those runs had no spin. For some lesser hop it found only a path that stays under the route's top, and no saddle. Hops in which atoms pass from site to site in a ring round the cell, or that take an antisite about half its width from the rest of the defect, were left out. Each relaxed hop was traced from end to end, in steps that move no atom by more than about 1 Å, so a short one may have no points but its ends and its top. No frequencies were calculated. Each energy is a single point on 21 k-points, with a search for lower electronic states, extrapolated from a smearing of 0.15 eV. There the program solves a few k-points and interpolates to the rest, and the search's trials take a coarser mesh. The other methods are such single points on r²SCAN's deciding structures, on 21 k-points, scaled to their own volume of TiSi2: PBEsol (510 eV, lengths × 0.996) and RPBE (510 eV, lengths × 1.0114). Lengths, charges and moments are r²SCAN's. A route is a chain of hops that carries O on without end, at least partly along the named direction, and its migration barrier is its highest point over that defect's lowest form. Each migration barrier counts from the lowest state in its own cell, so where the interface binds the mover it can have a higher one than the crystal and still carry more.", "known_errors": "In random cases without a gap, a second search, twice as hard and on another potential, changed the easiest direction's value by 0.03 eV on average (2% of the mean value), and by over 0.1 eV in 4 of 32, and the other direction's by 0.02 eV on average (1% of the mean value), and by over 0.1 eV in 3 of 32. In tests, mostly of metals' grain boundaries, a new search in a cell of about twice the area changed the easiest direction's value by 0.15 eV on average (8% of the mean value), and by over 0.1 eV in 7 of 12, and the other direction's by 0.13 eV on average (6% of the mean value), and by over 0.1 eV in 3 of 11. One ordered boundary or interface at 0 K isn't a real one, which is more disordered and has many routes.", "lab_check": "This sort missed its lab check, of activation energies along wires' interfaces. Differences between liners or caps were off by 0.39 eV, or 128% of their measured size. Real liners and caps are often amorphous, and ours are crystals.", "clean_interface": {"method": "r²SCAN", "surface_cells_of_wire_and_partner": [7, 19], "angle_between_their_shortest_lattice_vectors_deg": 4.2, "wire_strain_percent": 0, "partner_principal_strains_percent": [-3.1, -3.6], "wire_thickness_A": 11.9, "partner_thickness_A": 9.1, "wire_atoms_in_a_full_layer": 21, "wire_atoms_added_at_the_interface": -6, "wires_outer_layers": [{"atoms": 15, "spacing_from_the_partners_first_layer_A": 1.25}], "pairs_across_the_interface": {"Si-N": {"shortest_A": 1.71, "within_2.18_A": {"pairs_per_nm2": 8.7, "mean_A": 1.79}}, "Si-Ti": {"shortest_A": 2.63, "within_3.25_A": {"pairs_per_nm2": 7.3, "mean_A": 2.9}}, "Ti-N": {"shortest_A": 1.96, "within_2.77_A": {"pairs_per_nm2": 17.4, "mean_A": 2.04}}, "Ti-Ti": {"shortest_A": 2.81, "within_3.84_A": {"pairs_per_nm2": 17.4, "mean_A": 2.94}}}, "work_of_parting_one_layer_within_the_wire_J_m2": 2.88, "doubts": ["Some of these results are doubtful; see the notes after them."], "found_by": "learned potentials' searches over translations and the number of the wire's formula units, with the lowest forms relaxed in r²SCAN. The orientation and termination were chosen, and the interface was kept sharp.", "antisites": "The clean interface already has Ti on a site of the crystal's Si (0.5 Å from the plane) and Si on sites of the crystal's Ti (2.7 to 3.0 Å from the plane). Sites here are named by their atoms in the clean cell. So a guest or vacancy in such an atom's place is really on the other sublattice, and its binding includes that antisite's removal, while the other element in its place restores the crystal's order.", "notes_on_the_results": {"doubts": ["At this strain the bare N-terminated face is metastable. "]}}, "in_the_perfect_crystal": [{"defect": "O as an interstitial", "searched": {"PET-MAD": {"starts": 45, "forms": 6, "paths": 210}, "r²SCAN": {"forms": 4, "paths": 4, "further_tops_looked_at": 14}}, "forms": [{"form": "A", "O": {"neighbours_A": {"Si": [1.75, 1.76], "Ti": [1.94]}, "next_atom_beyond_those_A": 2.35, "Voronoi_volume_A3": 9.5, "Bader_charge_e": -1.71}, "over_the_lowest_form_eV": {"r²SCAN": 0.0}}, {"form": "B", "O": {"neighbours_A": {"Si": [1.68, 1.68]}, "next_atom_beyond_those_A": 2.24, "Voronoi_volume_A3": 9.8, "Bader_charge_e": -1.77}, "over_the_lowest_form_eV": {"r²SCAN": 0.04}}, {"form": "C", "O": {"neighbours_A": {"Si": [1.77, 1.79], "Ti": [1.97, 2.0]}, "next_atom_beyond_those_A": 2.73, "Voronoi_volume_A3": 9.6, "Bader_charge_e": -1.69}, "over_the_lowest_form_eV": {"r²SCAN": 0.13}}, {"form": "D", "O": {"neighbours_A": {"Si": [1.65], "Ti": [1.86]}, "next_atom_beyond_those_A": 2.32, "Voronoi_volume_A3": 9.9, "Bader_charge_e": -1.52}, "over_the_lowest_form_eV": {"r²SCAN": 0.37}}], "main_hops": [{"hop": 1, "between_forms": ["C", "C"], "atoms_that_move_A": [["O", 1.17]], "O_at_the_top": {"neighbours_A": {"Si": [1.77, 1.79], "Ti": [1.97, 2.0]}, "next_atom_beyond_those_A": 2.73, "Voronoi_volume_A3": 9.6, "Bader_charge_e": -1.69}, "top": "Its higher end, as no barrier was found between the two.", "top_over_its_two_ends_eV": {"r²SCAN": [0.0, 0.0]}, "top_over_the_lowest_form_eV": {"r²SCAN": 0.13}}, {"hop": 2, "between_forms": ["C", "D"], "atoms_that_move_A": [["O", 0.96]], "O_at_the_top": {"neighbours_A": {"Si": [1.66], "Ti": [1.87, 2.08]}, "next_atom_beyond_those_A": 2.36, "Voronoi_volume_A3": 10.0, "Bader_charge_e": -1.52}, "top_over_its_two_ends_eV": {"r²SCAN": [0.33, 0.09]}, "top_over_the_lowest_form_eV": {"r²SCAN": 0.46}}], "lowest_route_in_any_direction": {"hops_in_a_repeat": 6, "repeat_A": 4.78, "highest_hop": 2, "migration_barrier_eV": {"r²SCAN": 0.46, "PBEsol": 0.36, "RPBE": 0.35}}}], "at_the_interface": [{"defect": "O as an interstitial", "searched": {"PET-MAD": {"starts": 224, "forms": 118, "paths": 381}, "r²SCAN": {"forms": 14, "paths": 9, "further_tops_looked_at": 13}}, "forms": [{"form": "A", "O": {"height_A": -1.32, "neighbours_A": {"Si": [1.73, 1.77]}, "next_atom_beyond_those_A": 2.17, "Voronoi_volume_A3": 11.1, "Bader_charge_e": -1.67}, "atoms_between_sites": ["O", "Si"], "over_the_lowest_form_eV": {"r²SCAN": 0.0}}, {"form": "B", "O": {"height_A": -1.32, "neighbours_A": {"Si": [1.73, 1.77]}, "next_atom_beyond_those_A": 2.18, "Voronoi_volume_A3": 11.1, "Bader_charge_e": -1.67}, "over_the_lowest_form_eV": {"r²SCAN": 0.02}}, {"form": "C", "O": {"height_A": -1.86, "neighbours_A": {"Si": [1.64], "Ti": [1.91, 2.11]}, "next_atom_beyond_those_A": 2.63, "Voronoi_volume_A3": 12.6}, "over_the_lowest_form_eV": {"r²SCAN": 0.51}}, {"form": "D", "O": {"height_A": -1.49, "neighbours_A": {"Si": [1.71, 1.72], "Ti": [2.09]}, "next_atom_beyond_those_A": 2.58, "Voronoi_volume_A3": 11.7, "Bader_charge_e": -1.72}, "atoms_between_sites": ["O", "Si"], "host_atoms_well_off_their_sites": 1, "over_the_lowest_form_eV": {"r²SCAN": 0.64}}, {"form": "E", "O": {"height_A": -1.1, "neighbours_A": {"Si": [1.75, 1.76]}, "next_atom_beyond_those_A": 1.98, "Voronoi_volume_A3": 9.7, "Bader_charge_e": -1.64}, "atoms_between_sites": ["O", "Si", "Si"], "host_atoms_well_off_their_sites": 2, "over_the_lowest_form_eV": {"r²SCAN": 0.8}}, {"form": "F", "O": {"height_A": -1.52, "neighbours_A": {"Si": [1.68, 1.7]}, "next_atom_beyond_those_A": 2.42, "Voronoi_volume_A3": 12.2, "Bader_charge_e": -1.68}, "over_the_lowest_form_eV": {"r²SCAN": 0.86}}, {"form": "G", "O": {"height_A": -1.37, "neighbours_A": {"Si": [1.73, 1.85], "Ti": [2.04, 2.15]}, "next_atom_beyond_those_A": 2.56, "Voronoi_volume_A3": 10.2, "Bader_charge_e": -1.65}, "atoms_between_sites": ["O", "Si", "Si"], "host_atoms_well_off_their_sites": 2, "over_the_lowest_form_eV": {"r²SCAN": 0.87}}, {"form": "H", "O": {"height_A": -2.09, "neighbours_A": {"Si": [1.68, 1.78]}, "next_atom_beyond_those_A": 2.41, "Voronoi_volume_A3": 12.8, "Bader_charge_e": -1.68}, "atoms_between_sites": ["O", "Si"], "over_the_lowest_form_eV": {"r²SCAN": 0.95}}, {"form": "I", "O": {"height_A": -1.31, "neighbours_A": {"Si": [1.68], "Ti": [1.94, 2.19], "N": [2.33]}, "next_atom_beyond_those_A": 2.84, "Voronoi_volume_A3": 13.0, "Bader_charge_e": -1.47}, "atoms_between_sites": ["O", "Si", "Si", "Si"], "host_atoms_well_off_their_sites": 3, "over_the_lowest_form_eV": {"r²SCAN": 1.07}}], "main_hops": [{"hop": 1, "between_forms": ["G", "D"], "atoms_that_move_A": [["O", 2.0]], "O_at_the_top": {"height_A": -1.52, "neighbours_A": {"Si": [1.65, 1.7]}, "next_atom_beyond_those_A": 2.23, "Voronoi_volume_A3": 11.7, "Bader_charge_e": -1.71}, "top_over_its_two_ends_eV": {"r²SCAN": [0.32, 0.54]}, "top_over_the_lowest_form_eV": {"r²SCAN": 1.19}}, {"hop": 2, "between_forms": ["H", "F"], "atoms_that_move_A": [["O", 1.89]], "O_at_the_top": {"height_A": -1.6, "neighbours_A": {"Si": [1.67, 1.98]}, "next_atom_beyond_those_A": 2.2, "Voronoi_volume_A3": 12.4, "Bader_charge_e": -1.61}, "top_over_its_two_ends_eV": {"r²SCAN": [0.32, 0.42]}, "top_over_the_lowest_form_eV": {"r²SCAN": 1.27}}, {"hop": 3, "between_forms": ["A", "C"], "atoms_that_move_A": [["O", 2.55]], "O_at_the_top": {"height_A": -1.56, "neighbours_A": {"Si": [1.71], "Ti": [1.93, 2.07]}, "next_atom_beyond_those_A": 2.48, "Voronoi_volume_A3": 10.3, "Bader_charge_e": -1.53}, "top_over_its_two_ends_eV": {"r²SCAN": [1.38, 0.87]}, "top_over_the_lowest_form_eV": {"r²SCAN": 1.38}}, {"hop": 4, "between_forms": ["E", "I"], "atoms_that_move_A": [["O", 1.58], ["Si", 1.38], ["Si", 1.05], ["Si", 0.92]], "O_at_the_top": {"height_A": -1.15, "neighbours_A": {"Si": [1.7], "Ti": [1.91, 2.04], "N": [2.22]}, "next_atom_beyond_those_A": 2.67, "Voronoi_volume_A3": 10.7, "Bader_charge_e": -1.45}, "top_over_its_two_ends_eV": {"r²SCAN": [0.74, 0.47]}, "top_over_the_lowest_form_eV": {"r²SCAN": 1.54}}], "lowest_route_along_[110]": {"hops_in_a_repeat": 10, "repeat_A": {"[110]": 9.56, "the normal to [110]": 8.27}, "highest_hop": 4, "migration_barrier_eV": {"r²SCAN": 1.54, "PBEsol": 1.26, "RPBE": 1.28}}, "lowest_route_along_the_normal_to_[110]": {"hops_in_a_repeat": 10, "repeat_A": {"[110]": 9.56, "the normal to [110]": 8.27}, "highest_hop": 4, "migration_barrier_eV": {"r²SCAN": 1.54, "PBEsol": 1.26, "RPBE": 1.28}}}], "result": {"in the perfect crystal": {"migration_barrier_eV": {"r²SCAN": 0.46, "PBEsol": 0.36, "RPBE": 0.35}}, "along [110]": {"migration_barrier_eV": {"r²SCAN": 1.54, "PBEsol": 1.26, "RPBE": 1.28}}, "along the normal to [110]": {"migration_barrier_eV": {"r²SCAN": 1.54, "PBEsol": 1.26, "RPBE": 1.28}}, "segregation_energy_eV_negative_if_bound": {"r²SCAN": -2.61, "PBEsol": -2.44, "RPBE": -2.4}, "easiest_top_over_the_lowest_state_in_the_perfect_crystal_eV": {"r²SCAN": -1.07, "PBEsol": -1.18, "RPBE": -1.13}, "easiest_direction_less_the_perfect_crystal_eV": {"r²SCAN": 1.07, "PBEsol": 0.9, "RPBE": 0.93}, "agreement": "The methods agree on the sign. In r²SCAN, PBEsol and RPBE the migration barrier is higher along the interface. They span 0.17 eV, or 16% of the largest.", "with_the_segregation_energy_counted": {"about": "That difference plus the segregation energy is the change in the activation energy of the flux that this defect carries, while it's dilute and in equilibrium with the perfect crystal. A strongly bound one soon fills its sites, and then gains less. Another defect may carry more.", "easiest_direction_less_the_perfect_crystal_eV": {"r²SCAN": -1.54, "PBEsol": -1.54, "RPBE": -1.47}, "agreement": "The methods agree on the sign. In r²SCAN, PBEsol and RPBE that flux has a lower activation energy along the interface. They span 0.07 eV, or 5% of the largest."}, "log10_rates": {"about": "The common logarithm of (kT/h) exp(−E/kT), per second, with that migration barrier as E. The prefactor is assumed, and entropies and correlation are left out, so it may be off by a few powers of ten. It's for a defect that is already there.", "at_100_C": {"easiest direction": {"r²SCAN": -7.9, "PBEsol": -4.1, "RPBE": -4.4, "spread": 3.8}, "perfect crystal": {"r²SCAN": 6.7, "PBEsol": 8.0, "RPBE": 8.2, "spread": 1.5}}, "at_400_C": {"easiest direction": {"r²SCAN": 1.6, "PBEsol": 3.7, "RPBE": 3.6, "spread": 2.1}, "perfect crystal": {"r²SCAN": 9.7, "PBEsol": 10.5, "RPBE": 10.5, "spread": 0.8}}}}, "structures": {"of": "O as an interstitial, at the interface, relaxed in r²SCAN", "cell_A": [[11.873, 4.1324, 0.0], [2.3153, 12.3972, 0.0], [0.3063, 0.0938, 21.0042]], "interface_at_z_A": 10.5, "symbols": "Ti Si Si Ti Si Si Ti Si Si Ti Si Si Ti Si Si Ti Si Si Ti Si Si Ti Ti Ti Ti Ti Ti Ti Ti Ti Ti Ti Ti Ti Ti Ti Ti Ti Ti Ti N N N N N N N N N N N N N N N N N N N Ti Si Si Ti Si Si Ti Si Si Ti Si Si Ti Si Si Ti Si Si Ti Si Si Ti Si Si Ti Si Si Ti Si Si Ti Si Si Ti Si Si Ti Si Si Ti Si Si Ti Si Si Ti Si Si Ti Si Si Ti Si Si Ti Si Si Ti Si Si Ti Si Si Ti Si Si Ti Si Si Ti Si Si Ti Si Si Ti Si Si Ti Si Si Ti Si Si Ti Si Si Si Si Si Ti Si Ti Si Si Ti Si Si Ti N N N N N N N N N N N N N N N N N N N Ti Ti Ti Ti Ti Ti Ti Ti Ti Ti Ti Ti Ti Ti Ti Ti Ti Ti Ti N N N N N N N N N N N N N N N N N N N Ti Ti Ti Ti Ti Ti Ti Ti Ti Ti Ti Ti Ti Ti Ti Ti Ti Ti Ti N N N N N N N N N N N N N N N N N N N O", "lowest_form_A": [[4.23, 11.3, 19.95], [4.2, 8.62, 19.96], [6.61, 9.92, 20.21], [4.39, 3.0, 20.17], [6.69, 12.44, 19.87], [9.08, 14.27, 20.21], [11.35, 15.36, 20.13], [11.44, 12.15, 20.26], [13.28, 13.7, 20.26], [6.82, 7.1, 20.14], [6.7, 4.38, 20.23], [9.04, 5.6, 20.12], [11.51, 7.2, 20.19], [11.72, 4.64, 20.27], [1.91, 1.94, 20.2], [9.15, 11.1, 19.98], [9.21, 8.44, 20.2], [11.64, 9.76, 20.3], [1.91, 7.1, 20.34], [2.07, 4.32, 20.4], [4.33, 5.83, 20.17], [7.68, 5.34, 17.33], [4.8, 5.54, 17.37], [6.04, 2.95, 17.36], [9.6, 12.75, 17.4], [3.17, 3.13, 17.39], [6.75, 12.92, 17.27], [7.99, 10.31, 17.37], [12.16, 7.48, 17.37], [1.58, 0.71, 17.34], [5.18, 10.5, 17.3], [6.42, 7.93, 17.32], [10.6, 5.1, 17.39], [2.3, 10.74, 17.43], [3.5, 8.15, 17.32], [11.27, 15.13, 17.39], [12.49, 12.51, 17.43], [1.86, 5.76, 17.43], [10.86, 10.11, 17.4], [9.28, 7.72, 17.34], [6.18, 4.61, 18.52], [3.29, 4.79, 19.04], [4.55, 2.16, 18.41], [8.02, 12.06, 18.59], [1.68, 2.34, 18.46], [5.36, 12.19, 18.52], [6.52, 9.55, 18.49], [10.67, 6.75, 18.43], [14.33, 16.49, 18.62], [3.77, 9.73, 18.6], [4.88, 7.18, 19.0], [9.07, 4.48, 18.64], [12.68, 14.26, 18.68], [2.05, 7.41, 18.45], [9.78, 14.42, 18.58], [10.9, 11.84, 18.57], [12.16, 9.11, 18.67], [9.33, 9.39, 18.63], [7.79, 7.01, 18.41], [2.79, 9.04, 1.19], [5.19, 7.69, 1.3], [5.2, 10.55, 1.26], [5.24, 13.23, 1.17], [7.55, 11.79, 1.21], [5.27, 2.23, 1.4], [9.93, 13.18, 1.27], [12.27, 11.75, 1.51], [12.34, 14.65, 1.35], [5.22, 4.96, 1.29], [7.55, 3.52, 1.37], [7.68, 6.33, 1.36], [9.97, 4.92, 1.29], [2.75, 11.76, 1.27], [0.55, 2.24, 1.4], [7.58, 9.04, 1.25], [9.94, 7.63, 1.38], [9.98, 10.41, 1.35], [12.39, 9.07, 1.45], [2.88, 3.57, 1.39], [2.92, 6.31, 1.36], [5.22, 9.08, 3.39], [5.28, 6.35, 3.45], [7.61, 7.64, 3.45], [7.57, 13.17, 3.44], [7.64, 10.46, 3.35], [9.97, 11.77, 3.49], [12.33, 13.22, 3.52], [12.41, 10.47, 3.59], [2.8, 7.68, 3.43], [7.6, 4.92, 3.51], [9.96, 14.59, 3.5], [9.91, 3.54, 3.49], [0.5, 0.78, 3.45], [2.88, 10.45, 3.41], [5.16, 11.84, 3.36], [10.01, 9.04, 3.5], [10.02, 6.32, 3.48], [12.32, 7.64, 3.51], [2.86, 4.94, 3.5], [2.9, 2.17, 3.43], [5.17, 3.54, 3.5], [4.07, 7.04, 5.58], [6.31, 5.55, 5.63], [6.46, 8.39, 5.5], [6.43, 11.17, 5.46], [8.76, 9.78, 5.52], [8.82, 12.53, 5.59], [11.18, 11.06, 5.76], [1.67, 5.54, 5.65], [1.82, 8.47, 5.6], [6.35, 2.85, 5.71], [11.09, 13.84, 5.69], [8.8, 4.22, 5.64], [13.5, 15.21, 5.6], [4.0, 9.73, 5.52], [4.03, 12.47, 5.52], [8.82, 6.96, 5.66], [11.11, 5.42, 5.56], [11.26, 8.44, 5.65], [1.64, 2.84, 5.6], [3.98, 1.48, 5.55], [4.01, 4.26, 5.69], [6.36, 7.01, 7.7], [6.58, 4.41, 7.89], [8.71, 5.51, 7.85], [8.76, 11.04, 7.71], [8.4, 8.52, 7.58], [11.38, 9.59, 8.03], [1.88, 5.77, 9.85], [2.17, 4.03, 7.76], [3.62, 6.05, 7.82], [11.11, 15.24, 7.83], [11.01, 12.52, 7.84], [13.44, 14.01, 7.9], [4.03, 11.12, 7.63], [4.3, 8.55, 7.84], [6.32, 9.77, 7.52], [12.16, 7.54, 9.9], [11.28, 4.12, 7.74], [2.35, 1.38, 7.55], [3.16, 3.03, 10.01], [6.41, 12.14, 7.88], [8.82, 13.76, 7.82], [4.94, 5.52, 9.98], [8.12, 7.05, 9.55], [9.55, 9.32, 9.51], [3.89, 12.36, 9.91], [4.61, 2.88, 7.8], [1.28, 7.22, 7.64], [6.08, 2.91, 10.02], [11.31, 15.16, 10.28], [12.53, 12.6, 9.97], [5.76, 8.19, 9.84], [7.4, 10.86, 9.83], [10.47, 5.12, 9.94], [3.27, 9.73, 9.57], [11.0, 6.82, 7.49], [9.66, 12.65, 10.0], [12.54, 14.22, 11.21], [9.83, 14.4, 11.16], [11.02, 11.82, 11.16], [12.33, 9.14, 11.12], [8.09, 11.91, 11.1], [9.42, 9.38, 11.23], [10.72, 6.75, 11.1], [5.14, 12.24, 11.18], [6.54, 9.56, 10.76], [7.85, 6.98, 11.24], [9.11, 4.3, 11.2], [3.6, 9.8, 11.26], [5.0, 7.23, 11.11], [6.21, 4.58, 11.16], [1.99, 7.43, 11.09], [3.33, 4.84, 11.03], [4.57, 2.22, 11.15], [1.68, 2.55, 11.29], [12.02, 4.22, 11.01], [12.83, 15.81, 12.45], [7.53, 3.69, 12.4], [11.09, 13.43, 12.48], [12.33, 10.82, 12.3], [8.2, 13.65, 12.33], [9.55, 11.04, 12.38], [10.84, 8.41, 12.3], [3.07, 1.49, 12.35], [6.56, 11.32, 12.33], [7.93, 8.65, 12.36], [9.26, 6.04, 12.33], [3.72, 11.48, 12.42], [4.98, 8.87, 12.4], [6.34, 6.22, 12.38], [2.1, 9.05, 12.36], [3.36, 6.52, 12.26], [4.66, 3.92, 12.4], [1.87, 4.17, 12.4], [12.13, 5.86, 12.37], [11.27, 15.12, 13.67], [6.05, 2.93, 13.62], [9.61, 12.71, 13.64], [10.9, 10.1, 13.63], [6.74, 12.94, 13.61], [8.0, 10.32, 13.58], [9.3, 7.72, 13.6], [1.56, 0.76, 13.64], [5.13, 10.53, 13.6], [6.41, 7.93, 13.59], [7.71, 5.32, 13.63], [2.26, 10.72, 13.66], [3.51, 8.14, 13.6], [4.78, 5.56, 13.61], [12.5, 12.48, 13.65], [1.91, 5.8, 13.63], [3.18, 3.16, 13.65], [12.19, 7.53, 13.62], [10.6, 5.11, 13.62], [9.07, 4.38, 14.88], [6.18, 4.59, 14.92], [9.77, 14.39, 14.89], [11.02, 11.78, 14.93], [4.56, 2.23, 14.86], [8.14, 11.96, 14.83], [9.4, 9.39, 14.85], [1.67, 2.45, 14.89], [5.24, 12.19, 14.83], [6.52, 9.59, 14.85], [7.77, 6.98, 14.84], [11.93, 4.16, 14.92], [3.64, 9.83, 14.86], [4.92, 7.19, 14.84], [12.65, 14.16, 14.91], [2.03, 7.4, 14.92], [3.31, 4.84, 14.91], [12.28, 9.17, 14.89], [10.67, 6.77, 14.88], [7.57, 3.65, 16.12], [4.67, 3.88, 16.13], [8.26, 13.67, 16.08], [9.5, 11.06, 16.14], [3.06, 1.49, 16.08], [6.64, 11.25, 16.05], [7.89, 8.65, 16.08], [12.07, 5.82, 16.12], [3.77, 11.46, 16.13], [5.02, 8.85, 16.07], [6.27, 6.25, 16.11], [12.77, 15.82, 16.15], [2.14, 9.08, 16.15], [3.4, 6.48, 16.15], [11.13, 13.45, 16.16], [12.4, 10.83, 16.17], [1.8, 4.11, 16.14], [10.78, 8.46, 16.11], [9.18, 6.05, 16.12], [13.67, 5.69, 9.18]], "top_of_the_easiest_route_A": [[4.23, 11.3, 19.95], [4.2, 8.62, 19.96], [6.61, 9.92, 20.21], [4.39, 3.0, 20.17], [6.69, 12.44, 19.87], [9.08, 14.27, 20.21], [11.35, 15.36, 20.13], [11.44, 12.15, 20.26], [13.28, 13.7, 20.26], [6.82, 7.1, 20.14], [6.7, 4.38, 20.23], [9.04, 5.6, 20.12], [11.51, 7.2, 20.19], [11.72, 4.64, 20.27], [1.91, 1.94, 20.2], [9.15, 11.1, 19.98], [9.21, 8.44, 20.2], [11.64, 9.76, 20.3], [1.91, 7.1, 20.34], [2.07, 4.32, 20.4], [4.33, 5.83, 20.17], [7.68, 5.34, 17.33], [4.8, 5.54, 17.37], [6.04, 2.95, 17.36], [9.6, 12.75, 17.4], [3.17, 3.13, 17.39], [6.75, 12.92, 17.27], [7.99, 10.31, 17.37], [12.16, 7.48, 17.37], [1.58, 0.71, 17.34], [5.18, 10.5, 17.3], [6.42, 7.93, 17.32], [10.6, 5.1, 17.39], [2.3, 10.74, 17.43], [3.5, 8.15, 17.32], [11.27, 15.13, 17.39], [12.49, 12.51, 17.43], [1.86, 5.76, 17.43], [10.86, 10.11, 17.4], [9.28, 7.72, 17.34], [6.18, 4.61, 18.52], [3.29, 4.79, 19.04], [4.55, 2.16, 18.41], [8.02, 12.06, 18.59], [1.68, 2.34, 18.46], [5.36, 12.19, 18.52], [6.52, 9.55, 18.49], [10.67, 6.75, 18.43], [14.33, 16.49, 18.62], [3.77, 9.73, 18.6], [4.88, 7.18, 19.0], [9.07, 4.48, 18.64], [12.68, 14.26, 18.68], [2.05, 7.41, 18.45], [9.78, 14.42, 18.58], [10.9, 11.84, 18.57], [12.16, 9.11, 18.67], [9.33, 9.39, 18.63], [7.79, 7.01, 18.41], [2.79, 9.06, 1.2], [5.19, 7.71, 1.3], [5.2, 10.57, 1.26], [5.24, 13.25, 1.17], [7.56, 11.82, 1.19], [5.27, 2.26, 1.38], [9.94, 13.2, 1.26], [12.28, 11.76, 1.5], [12.34, 14.68, 1.33], [5.23, 4.99, 1.3], [7.55, 3.55, 1.37], [7.68, 6.35, 1.36], [9.98, 4.94, 1.28], [2.76, 11.77, 1.27], [0.56, 2.26, 1.41], [7.59, 9.06, 1.24], [9.94, 7.63, 1.37], [9.97, 10.44, 1.32], [12.39, 9.09, 1.46], [2.89, 3.6, 1.4], [2.93, 6.33, 1.36], [5.23, 9.12, 3.39], [5.27, 6.39, 3.48], [7.6, 7.68, 3.45], [7.55, 13.22, 3.4], [7.65, 10.49, 3.32], [9.97, 11.8, 3.46], [12.32, 13.26, 3.48], [12.4, 10.5, 3.57], [2.81, 7.7, 3.44], [7.6, 4.95, 3.51], [9.95, 14.62, 3.48], [9.91, 3.57, 3.48], [0.5, 0.8, 3.44], [2.88, 10.48, 3.41], [5.15, 11.87, 3.35], [10.01, 9.06, 3.45], [10.02, 6.34, 3.48], [12.31, 7.66, 3.54], [2.85, 4.97, 3.52], [2.89, 2.2, 3.43], [5.18, 3.56, 3.49], [4.03, 7.08, 5.66], [6.33, 5.6, 5.64], [6.46, 8.42, 5.51], [6.44, 11.2, 5.43], [8.8, 9.78, 5.46], [8.81, 12.61, 5.51], [11.17, 11.12, 5.72], [1.56, 5.49, 5.65], [1.81, 8.6, 5.53], [6.38, 2.92, 5.71], [11.12, 13.9, 5.65], [8.82, 4.27, 5.64], [13.52, 15.28, 5.61], [4.02, 9.8, 5.53], [4.07, 12.56, 5.54], [8.83, 7.01, 5.68], [11.13, 5.48, 5.56], [11.2, 8.5, 5.63], [1.63, 2.85, 5.63], [3.97, 1.53, 5.56], [4.04, 4.29, 5.67], [6.39, 7.08, 7.71], [6.66, 4.47, 7.91], [8.79, 5.56, 7.84], [8.81, 11.14, 7.54], [8.42, 8.62, 7.61], [11.45, 10.29, 8.32], [1.88, 5.8, 9.83], [1.75, 4.01, 7.87], [3.79, 5.77, 7.79], [11.13, 15.29, 7.81], [10.98, 12.64, 7.79], [13.44, 14.02, 7.86], [4.1, 11.22, 7.67], [4.32, 8.58, 7.86], [6.35, 9.85, 7.5], [12.1, 7.57, 9.94], [11.29, 4.16, 7.74], [2.27, 1.54, 7.88], [3.17, 3.06, 9.97], [6.47, 12.48, 7.6], [8.74, 13.81, 7.82], [4.98, 5.52, 9.98], [8.11, 7.03, 9.56], [9.82, 8.98, 9.55], [3.86, 12.32, 9.88], [4.64, 3.14, 7.84], [1.74, 7.22, 7.45], [6.1, 2.9, 10.03], [11.3, 15.12, 10.28], [12.51, 12.51, 9.9], [5.76, 8.19, 9.87], [6.6, 11.15, 9.95], [10.48, 5.1, 9.95], [3.25, 9.75, 9.56], [11.12, 6.88, 7.49], [9.5, 12.51, 10.02], [12.52, 14.18, 11.19], [9.82, 14.36, 11.16], [10.98, 11.81, 11.17], [12.33, 9.14, 11.13], [8.07, 12.01, 11.38], [9.4, 9.38, 11.19], [10.71, 6.71, 11.13], [5.28, 12.12, 10.99], [6.41, 9.56, 10.84], [7.84, 6.98, 11.25], [9.12, 4.28, 11.19], [3.58, 9.78, 11.26], [4.99, 7.22, 11.12], [6.22, 4.56, 11.17], [1.98, 7.41, 11.08], [3.34, 4.83, 11.01], [4.58, 2.22, 11.13], [1.69, 2.45, 11.15], [12.06, 4.19, 11.02], [12.84, 15.8, 12.44], [7.55, 3.69, 12.42], [11.08, 13.42, 12.47], [12.32, 10.8, 12.3], [8.2, 13.69, 12.39], [9.52, 11.02, 12.4], [10.83, 8.4, 12.32], [3.1, 1.49, 12.31], [6.64, 11.29, 12.49], [7.93, 8.66, 12.34], [9.26, 6.02, 12.34], [3.74, 11.45, 12.41], [4.98, 8.85, 12.4], [6.34, 6.21, 12.39], [2.09, 9.04, 12.34], [3.35, 6.5, 12.26], [4.66, 3.91, 12.4], [1.86, 4.13, 12.36], [12.16, 5.85, 12.35], [11.28, 15.11, 13.67], [6.06, 2.94, 13.64], [9.62, 12.71, 13.67], [10.9, 10.08, 13.64], [6.74, 12.95, 13.65], [8.02, 10.3, 13.62], [9.3, 7.71, 13.6], [1.58, 0.75, 13.62], [5.12, 10.51, 13.62], [6.41, 7.92, 13.59], [7.72, 5.32, 13.64], [2.27, 10.71, 13.65], [3.5, 8.12, 13.6], [4.78, 5.55, 13.61], [12.5, 12.47, 13.64], [1.9, 5.77, 13.61], [3.18, 3.14, 13.63], [12.2, 7.51, 13.61], [10.6, 5.09, 13.61], [9.08, 4.37, 14.88], [6.18, 4.59, 14.92], [9.78, 14.39, 14.9], [11.03, 11.76, 14.95], [4.56, 2.23, 14.86], [8.15, 11.97, 14.86], [9.4, 9.38, 14.86], [1.68, 2.42, 14.86], [5.23, 12.18, 14.86], [6.51, 9.57, 14.86], [7.77, 6.98, 14.84], [11.94, 4.15, 14.9], [3.64, 9.82, 14.86], [4.91, 7.18, 14.84], [12.66, 14.16, 14.9], [2.03, 7.39, 14.91], [3.3, 4.82, 14.89], [12.29, 9.15, 14.88], [10.68, 6.75, 14.87], [7.58, 3.65, 16.13], [4.66, 3.88, 16.13], [8.26, 13.67, 16.09], [9.5, 11.05, 16.15], [3.06, 1.49, 16.08], [6.64, 11.25, 16.06], [7.89, 8.65, 16.08], [12.07, 5.82, 16.11], [3.76, 11.45, 16.13], [5.02, 8.84, 16.08], [6.27, 6.26, 16.12], [12.78, 15.82, 16.15], [2.13, 9.07, 16.15], [3.4, 6.46, 16.15], [11.14, 13.45, 16.16], [12.4, 10.82, 16.17], [1.8, 4.09, 16.13], [10.79, 8.45, 16.11], [9.19, 6.04, 16.12], [8.19, 11.09, 9.36]]}, "notes_on_the_results": {"doubts": ["For O as an interstitial, at the interface: its lowest form also has Si of the clean cell over 0.7 Å from any site, as when the guest pushes an atom aside or takes its place, or the other material flexes."]}, "run_times": ["search for forms and paths on the learned potential PET-MAD (254 atoms): 7,740 s on 16 vCPUs (AMD EPYC).", "r²SCAN relaxations of forms, paths and saddles in the DFT code, 15 runs (254 atoms): 13 to 293 s each on one H100.", "force constants on the learned potential PET-MAD, from which DFT's optimiser starts, 8 runs (254 atoms): 83 to 449 s each on 8 vCPUs (AMD EPYC, Intel Xeon).", "search for forms and paths on the learned potential PET-MAD, 18 runs (97 to 254 atoms): 3 to 4,438 s each on 8 vCPUs (AMD EPYC, Intel Xeon).", "r²SCAN single point, with a search for lower electronic states, in the DFT code, 14 runs (253 to 254 atoms): 60 to 70 s each on one H100.", "PBEsol stresses of the perfect crystal, for its lattice, in the DFT code (6 atoms): 76 s on 16 vCPUs (AMD EPYC).", "PBEsol single point, with a search for lower electronic states, in the DFT code, 4 runs (253 to 254 atoms): 34 to 37 s each on one H100.", "RPBE stresses of the perfect crystal, for its lattice, in the DFT code (6 atoms): 59 s on 16 vCPUs (AMD EPYC).", "RPBE single point, with a search for lower electronic states, in the DFT code, 4 runs (253 to 254 atoms): 35 to 44 s each on one H100.", "r²SCAN relaxations of forms, paths and saddles in the DFT code, 12 runs (97 atoms): 82 to 838 s each on 8 vCPUs (AMD EPYC, Intel Xeon).", "r²SCAN single point, with a search for lower electronic states, in the DFT code, 6 runs (96 to 97 atoms): 413 to 865 s each on 8 vCPUs (AMD EPYC, Intel Xeon).", "PBEsol single point, with a search for lower electronic states, in the DFT code, 4 runs (96 to 97 atoms): 175 to 594 s each on 8 vCPUs (AMD EPYC, Intel Xeon).", "RPBE single point, with a search for lower electronic states, in the DFT code, 4 runs (96 to 97 atoms): 171 to 741 s each on 8 vCPUs (AMD EPYC, Intel Xeon)."]}